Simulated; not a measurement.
{"material": "I4₁/a BaWO₄(001) on Fm-3m NiO(100)", "family": "junctions of semiconductors and insulators", "design": {"substrate": "NiO", "film": "BaWO4", "fit": 1}, "method": "One abrupt interface between two stoichiometric slabs in vacuum, at 0 K, with the film strained to the substrate. Indices are on the axes of each space group's standard setting. Each crystal was relaxed beforehand in r²SCAN+rVV10 in VASP. The learned potential PET-MAD ranked its faces and endings, and with D3 chose the arrangement, and but for magnetic metals and some other magnets set the film's thinning and inner displacements and each slab's far face, which DFT holds as they are. r²SCAN+rVV10 in our DFT code (PAW, 480 eV, dipole correction) relaxed up to 6 Å on each side of the interface, and the same atoms of each slab alone, for up to three pairs of endings. The values are those of the pair with the highest work of separation less the cost of its two cuts, which is the potential's less what the bare slabs gain in DFT. Band edges are those of the unstrained bulk crystals in HSE06, plus any spin–orbit shift from r²SCAN in VASP, lined up by the atoms' potentials in each slab's middle, and followed to the interface along any field there.", "check_against_measurements": {"summary": "The valence offsets were compared with published measurements on 103 pairs, whatever face was measured, and the conduction offsets on 40, many of them derived from measured gaps. They were 0.91 and 0.93 eV off (root mean square). Half of the valence offsets were within 0.38 eV, but 19 missed by over 1 eV, and the worst by 3.9 eV. Sorted afterwards, those with a face that is said to be made neutral by a partly filled plane, or with a warning of a field, did no better than predicting no change, and those with a gap of over 6 eV were about 1.2 eV off. The work and the dipole are unchecked. About a fifth of the library was added after this comparison: most of its magnets, ordered alloys and semimetals, every crystal of over 24 atoms, and those with Pr, Nd or a noble gas.", "properties": {"valence offset": {"bar": "missed, with a mean error in a change of 0.92 eV, against a bar of 0.35 and 1.76 for predicting no change", "least_change_taken_as_resolved": "0.95 eV"}, "conduction offset": {"bar": "missed, with a mean error in a change of 0.70 eV, against a bar of 0.35 and 1.42 for predicting no change", "least_change_taken_as_resolved": "0.95 eV"}}}, "known_limit": "Our DFT code often warns that a k-mesh, which is shifted off Γ, lacks the crystal's symmetry. For 107 bulk crystals with that warning, the HSE06 gaps were within 0.1 eV of VASP's. Its effect on the slabs is untested.", "warnings": ["HSE06 can miss a magnet's gap by over 1 eV. It makes those of iron(III)'s and chromium(III)'s oxides too wide, and those of manganese(II)'s compounds too narrow.", "Nothing tests how far the two crystals would react in time, or whether this interface could be grown. Other faces, endings or oxygen contents can give very different values."], "substrate": {"formula": "NiO", "space_group": "Fm-3m", "lattice_lengths_A": [4.149, 4.149, 4.149], "face": "(100)", "cells_in_the_ending": 1, "outer_planes_before_relaxing": "Ni₂O₂, Ni₂O₂ at 2.1 Å", "on_the_relaxed_bare_face": "each element's outermost atom lies at a depth of 0.0 Å for O and 0.0 Å for Ni", "space_group_note": "The group is that without the spins. The cell was relaxed in a magnetic order of lower symmetry.", "hse06_gap_eV": 4.63, "r2scan_rvv10_gap_without_spin_orbit_coupling_eV": 2.4, "spin_orbit_coupling_included": false, "bare_ionisation_energy_eV": 6.06, "bare_electron_affinity_eV": 1.43}, "film": {"formula": "BaWO4", "space_group": "I4_1/a", "lattice_lengths_A": [5.609, 5.609, 12.56], "face": "(001)", "cells_in_the_ending": 1, "outer_planes_before_relaxing": "O₂, BaW at 1.0 Å, O₂ at 2.0 Å", "on_the_relaxed_bare_face": "each element's outermost atom lies at a depth of 0.0 Å for O, 0.9 Å for Ba and 1.0 Å for W", "note": "The lattice lengths are the unstrained crystal's, and the bare levels the strained film's.", "hse06_gap_eV": 6.22, "r2scan_rvv10_gap_without_spin_orbit_coupling_eV": 5.19, "spin_orbit_coupling_included": true, "bare_ionisation_energy_eV": 8.03, "bare_electron_affinity_eV": 1.81}, "fit": "1 cell of BaWO₄(001) on 2 of NiO(100), with [010] along [01-1], in 34.4 Å² and 108 atoms; the film is strained by +4.7% and +4.5% in the plane and −4.5% along its normal", "values": {"valence_offset_eV": -2.26, "conduction_offset_eV": -0.68, "work_of_separation_J_per_m2": 0.83, "shortest_distance_across_A": 2.16, "interface_dipole_eV": -0.3, "alignment": "staggered (type II), with the lower conduction edge in BaWO₄ and the higher valence edge in NiO"}, "standard_errors": {}, "definitions": {"valence_offset_eV": "The film's valence edge less the substrate's.", "conduction_offset_eV": "The film's conduction edge less the substrate's.", "work_of_separation_J_per_m2": "The energy to part the interface into two relaxed slabs, with the film still strained.", "shortest_distance_across_A": "The shortest distance between an atom of the substrate and one of the film.", "interface_dipole_eV": "How far joining raises the film's levels against the substrate's, from where a common vacuum level puts them."}, "search": ["the learned potential PET-MAD, with D3's dispersion, relaxed 32 placings, and has a work of separation of 0.85 J/m² for this one", "NiO ends, before relaxing and in one cell of its face, in Ni₂O₂, Ni₂O₂ at 2.1 Å", "BaWO₄ ends, before relaxing and in one cell of its face, in O₂, BaW at 1.0 Å, O₂ at 2.0 Å", "the potential has no spin, and was given Mg in place of Ni"], "other_endings": [], "bonding": "shortest distance across 2.16 Å (O–Ni, the film's atom first); contacts within 1.17 times their covalent radii and 0.7 Å of both atoms' shortest: O–Ni 5.8 per nm² at 2.16 Å, Ba–O 2.9 per nm² at 2.79 Å", "magnetism": ["bulk NiO is antiferromagnetic, with 1.6 µB on Ni, which came lowest from 3 collinear starts in VASP's r²SCAN before it was relaxed, by 170 meV for each magnetic atom; longer and non-collinear orders weren't tried, and the real crystal's may differ", "in our DFT code's spheres, which differ from VASP's, its magnetic atoms nearest the interface have 1.5 to 1.6 µB on Ni, against 1.6 µB on Ni at the bare face; inside the slab they have 1.6 µB on Ni", "NiO's cells are counted as magnetic ones, and its slab's moments needn't cancel", "with spins started as in the bulk, the joined cell has 0.0 µB, and its parts 0.0"], "moments_of_the_structures_atoms_bohr_magnetons": [1.56, 0.06, -1.56, -0.06, 1.58, -0.03, -1.58, 0.03, 1.56, -0.0, -1.56, 0.0, 1.57, -0.0, -1.57, 0.0, 1.57, -0.0, -1.57, -0.0, 1.57, -0.0, -1.57, -0.0, 1.57, 0.01, -1.56, 0.01, 1.57, 0.05, -1.56, -0.01, 1.52, -0.06, -1.58, 0.05, 1.56, 0.06, -1.56, -0.06, 1.58, -0.03, -1.58, 0.03, 1.56, -0.0, -1.56, 0.0, 1.57, -0.0, -1.57, 0.0, 1.57, -0.0, -1.57, 0.0, 1.57, 0.0, -1.57, 0.0, 1.56, -0.0, -1.57, 0.01, 1.57, 0.0, -1.55, -0.05, 1.58, -0.06, -1.52, 0.05, -0.0, -0.0, -0.0, -0.0, 0.0, -0.0, -0.0, -0.0, 0.0, 0.0, -0.0, -0.0, 0.0, -0.0, 0.0, 0.0, 0.0, -0.0, -0.0, -0.0, 0.0, 0.0, 0.0, -0.0, -0.0, 0.0, 0.0, 0.0, -0.0, 0.0, 0.0, -0.0, 0.0, 0.0, 0.01, -0.02], "structure": {"cell_A": [[0.0, 5.862, 0.0], [-5.873, 0.0, 0.0], [0.0, 0.0, 50.4]], "symbols": "Ni O Ni O Ni O Ni O Ni O Ni O Ni O Ni O Ni O Ni O Ni O Ni O Ni O Ni O Ni O Ni O Ni O Ni O Ni O Ni O Ni O Ni O Ni O Ni O Ni O Ni O Ni O Ni O Ni O Ni O Ni O Ni O Ni O Ni O Ni O Ni O O O Ba W O O O O Ba W O O O O Ba W O O O O Ba W O O O O Ba W O O O O Ba W O O", "substrate_atoms": 72, "positions_from_the_learned_potential_A": [[-2.94, 5.84, 7.28], [-1.47, 1.44, 7.27], [-2.94, 2.91, 7.28], [-1.47, 4.37, 7.27], [-1.47, 1.44, 9.38], [-2.94, 2.91, 9.4], [-1.47, 4.37, 9.38], [-2.94, 5.84, 9.4], [-2.94, 2.91, 11.48], [-1.47, 4.37, 11.5], [-2.94, 5.84, 11.48], [-1.47, 1.44, 11.5], [-1.47, 4.37, 13.59], [-2.94, 5.84, 13.59], [-1.47, 1.44, 13.59], [-2.94, 2.91, 13.59], [-2.94, 5.84, 15.67], [-1.47, 1.45, 15.67], [-2.94, 2.91, 15.67], [-1.47, 4.38, 15.67], [-1.47, 1.45, 17.74], [-2.94, 2.92, 17.74], [-1.47, 4.38, 17.74], [-2.94, 5.85, 17.74], [-2.93, 2.92, 19.86], [-1.47, 4.38, 19.82], [-2.93, 5.84, 19.85], [-1.47, 1.45, 19.83], [-1.47, 4.38, 21.96], [-2.92, 5.83, 21.92], [-1.47, 1.45, 21.97], [-2.92, 2.93, 21.93], [-2.94, 0.0, 23.98], [-1.46, 1.45, 24.02], [-2.96, 2.87, 24.21], [-1.46, 4.38, 24.26], [-0.0, 5.84, 7.28], [-4.41, 1.44, 7.27], [-0.0, 2.91, 7.28], [-4.41, 4.37, 7.27], [-4.41, 1.44, 9.38], [-0.0, 2.91, 9.4], [-4.41, 4.37, 9.38], [-0.0, 5.84, 9.4], [-0.0, 2.91, 11.48], [-4.41, 4.37, 11.5], [-0.0, 5.84, 11.48], [-4.41, 1.44, 11.5], [-4.4, 4.37, 13.59], [-5.87, 5.84, 13.59], [-4.4, 1.44, 13.59], [-5.87, 2.91, 13.59], [-5.87, 5.84, 15.67], [-4.4, 1.45, 15.67], [-5.87, 2.91, 15.67], [-4.4, 4.38, 15.67], [-4.4, 1.45, 17.74], [-5.87, 2.92, 17.74], [-4.4, 4.38, 17.74], [-5.87, 5.85, 17.74], [-0.0, 2.92, 19.85], [-4.4, 4.38, 19.82], [-0.0, 5.84, 19.86], [-4.4, 1.45, 19.83], [-4.4, 4.38, 21.98], [-0.01, 5.83, 21.93], [-4.4, 1.45, 21.94], [-0.01, 2.93, 21.92], [-5.84, 0.03, 24.21], [-4.4, 1.45, 23.94], [-5.86, 2.9, 23.98], [-4.4, 4.38, 24.09], [-0.27, 2.3, 43.13], [-2.66, 0.6, 43.13], [-4.39, 4.39, 42.2], [-1.46, 1.45, 42.14], [-2.32, 2.76, 41.22], [-0.6, 0.14, 41.23], [-3.64, 0.14, 40.19], [-5.15, 2.76, 40.19], [-1.46, 4.38, 39.23], [-4.4, 1.45, 39.22], [-5.7, 0.72, 38.24], [-3.09, 2.19, 38.24], [-3.09, 5.12, 37.21], [-5.7, 3.65, 37.21], [-1.46, 1.45, 36.22], [-4.4, 4.38, 36.22], [-5.13, 5.69, 35.24], [-3.66, 3.08, 35.24], [-0.72, 3.08, 34.2], [-2.2, 5.69, 34.21], [-4.4, 1.45, 33.22], [-1.46, 4.38, 33.22], [-2.76, 3.65, 32.24], [-0.16, 5.12, 32.24], [-0.16, 2.19, 31.21], [-2.76, 0.71, 31.21], [-4.39, 4.38, 30.3], [-1.46, 1.45, 30.24], [-2.23, 2.74, 29.24], [-0.69, 0.17, 29.24], [-3.54, 0.16, 28.22], [-5.25, 2.74, 28.23], [-1.46, 4.38, 27.27], [-4.4, 1.45, 27.32], [-5.59, 0.58, 26.32], [-3.21, 2.33, 26.32]], "relaxed_positions_A": [[-2.94, 5.84, 7.28], [-1.47, 1.44, 7.27], [-2.94, 2.91, 7.28], [-1.47, 4.37, 7.27], [-1.47, 1.44, 9.38], [-2.94, 2.91, 9.4], [-1.47, 4.37, 9.38], [-2.94, 5.84, 9.4], [-2.94, 2.91, 11.48], [-1.47, 4.37, 11.5], [-2.94, 5.84, 11.48], [-1.47, 1.44, 11.5], [-1.47, 4.37, 13.59], [-2.94, 5.84, 13.59], [-1.47, 1.44, 13.59], [-2.94, 2.91, 13.59], [-2.94, 5.84, 15.67], [-1.47, 1.45, 15.67], [-2.94, 2.91, 15.67], [-1.47, 4.38, 15.67], [-1.47, 1.45, 17.74], [-2.94, 2.92, 17.74], [-1.47, 4.38, 17.74], [-2.94, 5.85, 17.74], [-2.93, 2.92, 19.84], [-1.47, 4.38, 19.84], [-2.93, 5.84, 19.82], [-1.47, 1.45, 19.83], [-1.47, 4.39, 21.96], [-2.92, 5.83, 21.9], [-1.47, 1.46, 21.92], [-2.92, 2.95, 21.93], [-2.94, 0.02, 23.92], [-1.47, 1.46, 23.94], [-2.96, 2.87, 24.08], [-1.46, 4.39, 24.19], [-0.0, 5.84, 7.28], [-4.41, 1.44, 7.27], [-0.0, 2.91, 7.28], [-4.41, 4.37, 7.27], [-4.41, 1.44, 9.38], [-0.0, 2.91, 9.4], [-4.41, 4.37, 9.38], [-0.0, 5.84, 9.4], [-0.0, 2.91, 11.48], [-4.41, 4.37, 11.5], [-0.0, 5.84, 11.48], [-4.41, 1.44, 11.5], [-4.4, 4.37, 13.59], [-5.87, 5.84, 13.59], [-4.4, 1.44, 13.59], [-5.87, 2.91, 13.59], [-5.87, 5.84, 15.67], [-4.4, 1.45, 15.67], [-5.87, 2.91, 15.67], [-4.4, 4.38, 15.67], [-4.4, 1.45, 17.74], [-5.87, 2.92, 17.74], [-4.4, 4.38, 17.74], [-5.87, 5.85, 17.74], [-0.0, 2.92, 19.82], [-4.4, 4.38, 19.83], [-0.0, 5.84, 19.84], [-4.4, 1.45, 19.82], [-4.4, 4.39, 21.94], [-0.01, 5.83, 21.94], [-4.4, 1.46, 21.87], [-0.01, 2.94, 21.9], [-5.84, 0.05, 24.08], [-4.4, 1.46, 23.84], [-5.86, 2.92, 23.92], [-4.4, 4.39, 24.01], [-0.27, 2.3, 42.98], [-2.66, 0.6, 42.97], [-4.39, 4.38, 42.05], [-1.46, 1.45, 41.99], [-2.32, 2.76, 41.07], [-0.6, 0.14, 41.08], [-3.64, 0.14, 40.03], [-5.15, 2.76, 40.03], [-1.46, 4.38, 39.07], [-4.4, 1.45, 39.06], [-5.7, 0.71, 38.08], [-3.09, 2.19, 38.08], [-3.09, 5.12, 37.05], [-5.7, 3.64, 37.05], [-1.46, 1.45, 36.07], [-4.4, 4.38, 36.07], [-5.13, 5.69, 35.08], [-3.66, 3.08, 35.08], [-0.72, 3.08, 34.05], [-2.2, 5.69, 34.05], [-4.4, 1.45, 33.07], [-1.46, 4.38, 33.07], [-2.76, 3.65, 32.08], [-0.16, 5.12, 32.08], [-0.16, 2.19, 31.05], [-2.76, 0.71, 31.05], [-4.4, 4.38, 30.08], [-1.46, 1.45, 30.07], [-2.22, 2.75, 29.09], [-0.71, 0.16, 29.09], [-3.54, 0.18, 28.08], [-5.26, 2.72, 28.09], [-1.46, 4.39, 26.98], [-4.4, 1.45, 27.15], [-5.59, 0.57, 26.16], [-3.21, 2.34, 26.16]], "largest_force_eV_per_A": 0.048}, "notes_on_the_results": {"warnings": ["In the slab of BaWO₄, the elements' potentials have shifted from the bulk's by amounts that differ by 0.40 eV, and their mean places its edges."]}, "run_times": ["structure search with the learned potential PET-MAD and D3 (108 atoms): 224 s on 16 vCPUs (AMD EPYC).", "r²SCAN+rVV10 potentials and edges of a bulk crystal in our DFT code, 2 runs (4 to 12 atoms): 6 to 7 s each on 16 vCPUs (AMD EPYC).", "HSE06 band edges of a bulk crystal in our DFT code, 2 runs (4 to 12 atoms): 9 to 25 s each on 16 vCPUs (AMD EPYC, Intel Xeon).", "r²SCAN+rVV10 relaxation of a slab in our DFT code, 3 runs (36 to 108 atoms): 58 to 1,359 s each on 16 vCPUs (AMD EPYC).", "r²SCAN+rVV10 single point of a slab in our DFT code, 3 runs (36 to 108 atoms): 23 to 296 s each on 16 vCPUs (AMD EPYC, Intel Xeon)."]}